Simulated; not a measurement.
{"material": "P6₃/mmc AgCoO₂(0001) on I4/mmm Ba₂ZrS₄(001)", "family": "junctions of semiconductors and insulators", "design": {"substrate": "Ba2ZrS4", "film": "AgCoO2", "fit": 1}, "method": "One abrupt interface between two stoichiometric slabs in vacuum, at 0 K, with the film strained to the substrate. Indices are on the axes of each space group's standard setting. Each crystal was relaxed beforehand in r²SCAN+rVV10 in VASP. The learned potential PET-MAD ranked its faces and endings, and with D3 chose the arrangement, and but for magnetic metals and some other magnets set the film's thinning and inner displacements and each slab's far face, which DFT holds as they are. r²SCAN+rVV10 in our DFT code (PAW, 480 eV, dipole correction) relaxed up to 6 Å on each side of the interface, and the same atoms of each slab alone, for up to three pairs of endings. The values are those of the pair with the highest work of separation less the cost of its two cuts, which is the potential's less what the bare slabs gain in DFT. Band edges are those of the unstrained bulk crystals in HSE06, plus any spin–orbit shift from r²SCAN in VASP, lined up by the atoms' potentials in each slab's middle, and followed to the interface along any field there.", "check_against_measurements": {"summary": "The valence offsets were compared with published measurements on 103 pairs, whatever face was measured, and the conduction offsets on 40, many of them derived from measured gaps. They were 0.91 and 0.93 eV off (root mean square). Half of the valence offsets were within 0.38 eV, but 19 missed by over 1 eV, and the worst by 3.9 eV. Sorted afterwards, those with a face that is said to be made neutral by a partly filled plane, or with a warning of a field, did no better than predicting no change, and those with a gap of over 6 eV were about 1.2 eV off. The work and the dipole are unchecked. About a fifth of the library was added after this comparison: most of its magnets, ordered alloys and semimetals, every crystal of over 24 atoms, and those with Pr, Nd or a noble gas.", "properties": {"valence offset": {"bar": "missed, with a mean error in a change of 0.92 eV, against a bar of 0.35 and 1.76 for predicting no change", "least_change_taken_as_resolved": "0.95 eV"}, "conduction offset": {"bar": "missed, with a mean error in a change of 0.70 eV, against a bar of 0.35 and 1.42 for predicting no change", "least_change_taken_as_resolved": "0.95 eV"}}}, "known_limit": "Our DFT code often warns that a k-mesh, which is shifted off Γ, lacks the crystal's symmetry. For 107 bulk crystals with that warning, the HSE06 gaps were within 0.1 eV of VASP's. Its effect on the slabs is untested.", "warnings": ["Nothing tests how far the two crystals would react in time, or whether this interface could be grown. Other faces, endings or oxygen contents can give very different values."], "caution": "Some of these results are doubtful; see the notes after them.", "substrate": {"formula": "Ba2ZrS4", "space_group": "I4/mmm", "lattice_lengths_A": [4.958, 4.958, 15.764], "face": "(001)", "cells_in_the_ending": 1, "outer_planes_before_relaxing": "S, Ba at 0.3 Å, ZrS₂ at 2.6 Å", "on_the_relaxed_bare_face": "each element's outermost atom lies at a depth of 0.0 Å for S, 0.4 Å for Ba and 2.5 Å for Zr", "hse06_gap_eV": 1.36, "r2scan_rvv10_gap_without_spin_orbit_coupling_eV": 0.9, "spin_orbit_coupling_included": true, "bare_ionisation_energy_eV": 4.93, "bare_electron_affinity_eV": 3.57}, "film": {"formula": "AgCoO2", "space_group": "P6_3/mmc", "lattice_lengths_A": [2.853, 2.853, 12.242], "face": "(0001)", "cells_in_the_ending": 2, "outer_planes_before_relaxing": "Ag, O₂ at 2.1 Å", "on_the_relaxed_bare_face": "each element's outermost atom lies at a depth of 0.0 Å for Ag, 1.8 Å for O and 2.7 Å for Co", "note": "The lattice lengths are the unstrained crystal's, and the bare levels the strained film's.", "hse06_gap_eV": 2.8, "r2scan_rvv10_gap_without_spin_orbit_coupling_eV": 1.12, "spin_orbit_coupling_included": true, "bare_ionisation_energy_eV": 5.63, "bare_electron_affinity_eV": 2.83}, "fit": "10 cells of AgCoO₂(0001) on 3 of Ba₂ZrS₄(001), with [1-100] along [010], in 73.8 Å² and 223 atoms; the film is strained by +4.3% and +0.4% in the plane and −0.7% along its normal", "values": {"valence_offset_eV": 0.68, "conduction_offset_eV": 2.11, "work_of_separation_J_per_m2": 1.49, "shortest_distance_across_A": 2.37, "interface_dipole_eV": 1.37, "alignment": "staggered (type II), with the lower conduction edge in Ba₂ZrS₄ and the higher valence edge in AgCoO₂"}, "standard_errors": {"valence_offset_eV": 0.2, "conduction_offset_eV": 0.2, "interface_dipole_eV": 0.2}, "definitions": {"valence_offset_eV": "The film's valence edge less the substrate's.", "conduction_offset_eV": "The film's conduction edge less the substrate's.", "work_of_separation_J_per_m2": "The energy to part the interface into two relaxed slabs, with the film still strained.", "shortest_distance_across_A": "The shortest distance between an atom of the substrate and one of the film.", "interface_dipole_eV": "How far joining raises the film's levels against the substrate's, from where a common vacuum level puts them.", "standard_errors": "Rough allowances for tied endings, a field in a slab, charge in r²SCAN's bands or a semimetal's gap on the k-mesh. They aren't statistical, and leave out the method's own error."}, "search": ["the learned potential PET-MAD, with D3's dispersion, relaxed 32 placings, and has a work of separation of 1.42 J/m² for this one", "Ba₂ZrS₄ ends, before relaxing and in one cell of its face, in S, Ba at 0.3 Å, ZrS₂ at 2.6 Å", "AgCoO₂(0001) is made neutral by a partly filled outer plane, and ends, before relaxing and in 2 cells of its face, in Ag, O₂ at 2.1 Å"], "other_endings": [], "bonding": "shortest distance across 2.37 Å (Ag–S, the film's atom first); contacts within 1.17 times their covalent radii and 0.7 Å of both atoms' shortest: Ag–S 6.8 per nm² at 2.37–2.53 Å, O–Ba 4.1 per nm² at 2.47–2.97 Å, Co–Ba 1.4 per nm² at 3.10 Å, Ag–Ba 1.4 per nm² at 3.22 Å", "structure": {"cell_A": [[4.958, 0.0, 0.0], [0.0, 14.875, 0.0], [0.0, 0.0, 60.48]], "symbols": "S Ba Zr S S Ba S S Ba Zr S S Ba S S Ba Zr S S Ba S S Ba Zr S S Ba S S Ba Zr S S Ba S S Ba Zr S S Ba S S Ba Zr S S Ba S S Ba Zr S S Ba S S Ba Zr S S Ba S Ag O O Co Co O O Ag Ag O O Co Co O O Ag Ag O O Co Co O O Ag Ag O O Co Co O O Ag Ag O O Co Co O O Ag Ag O O Co Co O O Ag Ag O O Co Co O O Ag Ag O O Co Co O O Ag Ag O O Co Co O O Ag Ag O O Co Co O O Ag Ag O O Co Co O O Ag Ag O O Co Co O O Ag Ag O O Co Co O O Ag Ag O O Co Co O O Ag Ag O O Co Co O O Ag Ag O O Co Co O O Ag Ag O O Co Co O O Ag Ag O O Co Co O O Ag Ag O O Co Co O O Ag Ag O O Co Co O O Ag", "substrate_atoms": 63, "positions_from_the_learned_potential_A": [[4.95, 4.95, 7.2], [2.49, 2.48, 7.64], [0.0, 4.96, 9.74], [2.48, 4.96, 9.77], [0.01, 2.48, 9.78], [2.48, 2.48, 12.01], [0.0, 0.0, 12.35], [2.48, 2.48, 15.08], [0.0, 0.0, 15.42], [2.48, 2.48, 17.66], [4.96, 2.48, 17.66], [2.48, 4.96, 17.66], [4.96, 4.96, 19.89], [2.48, 2.48, 20.24], [4.96, 4.96, 22.96], [2.48, 2.48, 23.3], [4.96, 14.83, 25.47], [2.47, 0.02, 25.58], [4.94, 2.48, 25.45], [2.43, 2.53, 27.51], [4.89, 0.45, 28.2], [4.95, 9.91, 7.2], [2.49, 7.44, 7.64], [0.0, 9.91, 9.74], [2.48, 9.91, 9.77], [0.01, 7.44, 9.78], [2.48, 7.44, 12.01], [0.0, 4.96, 12.35], [2.48, 7.44, 15.08], [0.0, 4.96, 15.42], [2.48, 7.44, 17.66], [4.96, 7.44, 17.66], [2.48, 9.92, 17.66], [4.96, 9.92, 19.89], [2.48, 7.44, 20.24], [4.96, 9.92, 22.96], [2.48, 7.44, 23.3], [4.95, 4.95, 25.42], [2.47, 4.95, 25.51], [4.96, 7.43, 25.46], [2.48, 7.38, 27.44], [4.87, 4.93, 28.09], [4.95, 14.87, 7.2], [2.49, 12.39, 7.64], [0.0, 14.87, 9.74], [2.48, 14.87, 9.77], [0.01, 12.39, 9.78], [2.48, 12.4, 12.01], [0.0, 9.92, 12.35], [2.48, 12.4, 15.08], [0.0, 9.92, 15.42], [2.48, 12.4, 17.66], [4.96, 12.4, 17.66], [2.48, 14.88, 17.66], [4.96, 14.88, 19.89], [2.48, 12.4, 20.24], [4.96, 14.88, 22.96], [2.48, 12.4, 23.3], [0.01, 9.96, 25.47], [2.48, 9.89, 25.57], [4.93, 12.4, 25.82], [4.05, 12.37, 29.36], [4.95, 9.53, 28.18], [1.83, 12.65, 53.28], [0.31, 12.64, 51.59], [2.73, 11.15, 51.64], [1.09, 11.15, 50.66], [3.58, 12.64, 50.71], [1.92, 12.64, 49.75], [4.37, 11.15, 49.77], [1.91, 12.64, 47.67], [4.39, 11.15, 47.67], [1.91, 12.64, 45.57], [4.38, 11.15, 45.57], [1.09, 11.15, 44.63], [3.57, 12.64, 44.63], [0.28, 12.64, 43.69], [2.76, 11.15, 43.69], [0.27, 12.64, 41.59], [2.75, 11.15, 41.59], [0.28, 12.64, 39.49], [2.76, 11.15, 39.49], [1.09, 11.15, 38.55], [3.57, 12.64, 38.55], [1.9, 12.64, 37.61], [4.38, 11.15, 37.61], [1.91, 12.64, 35.51], [4.39, 11.15, 35.51], [1.93, 12.64, 33.4], [4.39, 11.17, 33.4], [1.1, 11.16, 32.48], [3.58, 12.64, 32.48], [0.3, 12.64, 31.53], [2.77, 11.13, 31.49], [1.94, 9.66, 29.8], [1.83, 0.75, 53.28], [0.31, 0.74, 51.59], [2.73, 14.13, 51.64], [1.09, 14.13, 50.66], [3.58, 0.74, 50.71], [1.92, 0.74, 49.75], [4.37, 14.13, 49.77], [1.91, 0.74, 47.67], [4.39, 14.13, 47.67], [1.91, 0.74, 45.57], [4.38, 14.13, 45.57], [1.09, 14.13, 44.63], [3.57, 0.74, 44.63], [0.28, 0.74, 43.69], [2.76, 14.13, 43.69], [0.27, 0.74, 41.59], [2.75, 14.13, 41.59], [0.28, 0.74, 39.49], [2.76, 14.13, 39.49], [1.09, 14.13, 38.55], [3.57, 0.74, 38.55], [1.9, 0.74, 37.61], [4.38, 14.13, 37.61], [1.91, 0.74, 35.51], [4.39, 14.13, 35.51], [1.92, 0.73, 33.42], [4.39, 14.12, 33.4], [1.1, 14.13, 32.49], [3.58, 0.75, 32.48], [0.28, 0.77, 31.59], [2.77, 14.15, 31.5], [1.7, 14.87, 29.75], [1.83, 3.72, 53.28], [0.31, 3.71, 51.59], [2.73, 2.23, 51.64], [1.09, 2.23, 50.66], [3.58, 3.71, 50.71], [1.92, 3.71, 49.75], [4.37, 2.22, 49.77], [1.91, 3.71, 47.67], [4.39, 2.23, 47.67], [1.91, 3.71, 45.57], [4.38, 2.23, 45.57], [1.09, 2.23, 44.63], [3.57, 3.72, 44.63], [0.28, 3.72, 43.69], [2.76, 2.23, 43.69], [0.27, 3.72, 41.59], [2.75, 2.23, 41.59], [0.28, 3.71, 39.49], [2.76, 2.23, 39.49], [1.09, 2.23, 38.55], [3.57, 3.71, 38.55], [1.9, 3.71, 37.61], [4.38, 2.23, 37.61], [1.91, 3.71, 35.51], [4.39, 2.23, 35.51], [1.9, 3.71, 33.42], [4.38, 2.22, 33.43], [1.1, 2.22, 32.51], [3.56, 3.7, 32.49], [0.26, 3.68, 31.58], [2.77, 2.22, 31.53], [4.76, 2.44, 29.77], [1.83, 6.7, 53.28], [0.31, 6.69, 51.59], [2.73, 5.2, 51.64], [1.09, 5.2, 50.66], [3.58, 6.69, 50.71], [1.92, 6.69, 49.75], [4.37, 5.2, 49.77], [1.91, 6.69, 47.67], [4.39, 5.2, 47.67], [1.91, 6.69, 45.57], [4.38, 5.2, 45.57], [1.09, 5.2, 44.63], [3.57, 6.69, 44.63], [0.28, 6.69, 43.69], [2.76, 5.2, 43.69], [0.27, 6.69, 41.59], [2.75, 5.2, 41.59], [0.28, 6.69, 39.49], [2.76, 5.2, 39.49], [1.09, 5.2, 38.55], [3.57, 6.69, 38.55], [1.9, 6.69, 37.61], [4.38, 5.2, 37.61], [1.91, 6.69, 35.51], [4.39, 5.2, 35.51], [1.9, 6.69, 33.42], [4.36, 5.2, 33.42], [1.08, 5.2, 32.52], [3.55, 6.7, 32.49], [0.26, 6.71, 31.59], [2.74, 5.2, 31.55], [1.58, 5.07, 29.78], [1.83, 9.67, 53.28], [0.31, 9.66, 51.59], [2.73, 8.18, 51.64], [1.09, 8.18, 50.66], [3.58, 9.66, 50.71], [1.92, 9.66, 49.75], [4.37, 8.18, 49.77], [1.91, 9.66, 47.67], [4.39, 8.18, 47.67], [1.91, 9.66, 45.57], [4.38, 8.18, 45.57], [1.09, 8.18, 44.63], [3.57, 9.67, 44.63], [0.28, 9.67, 43.69], [2.76, 8.18, 43.69], [0.27, 9.67, 41.59], [2.75, 8.18, 41.59], [0.28, 9.67, 39.49], [2.76, 8.18, 39.49], [1.09, 8.18, 38.55], [3.57, 9.66, 38.55], [1.9, 9.66, 37.61], [4.38, 8.18, 37.61], [1.91, 9.66, 35.51], [4.39, 8.18, 35.51], [1.91, 9.68, 33.42], [4.37, 8.19, 33.42], [1.09, 8.19, 32.51], [3.58, 9.67, 32.49], [0.28, 9.67, 31.58], [2.76, 8.21, 31.53], [4.82, 7.66, 29.72]], "relaxed_positions_A": [[4.95, 4.95, 7.2], [2.49, 2.48, 7.64], [0.0, 4.96, 9.74], [2.48, 4.96, 9.77], [0.01, 2.48, 9.78], [2.48, 2.48, 12.01], [0.0, 0.0, 12.35], [2.48, 2.48, 15.08], [0.0, 0.0, 15.42], [2.48, 2.48, 17.66], [4.96, 2.48, 17.66], [2.48, 4.96, 17.66], [4.96, 4.96, 19.89], [2.48, 2.48, 20.24], [4.96, 4.96, 22.96], [2.48, 2.48, 23.3], [4.96, 14.84, 25.5], [2.48, 0.04, 25.55], [4.93, 2.49, 25.43], [2.41, 2.55, 27.59], [4.93, 0.44, 28.19], [4.95, 9.91, 7.2], [2.49, 7.44, 7.64], [0.0, 9.91, 9.74], [2.48, 9.91, 9.77], [0.01, 7.44, 9.78], [2.48, 7.44, 12.01], [0.0, 4.96, 12.35], [2.48, 7.44, 15.08], [0.0, 4.96, 15.42], [2.48, 7.44, 17.66], [4.96, 7.44, 17.66], [2.48, 9.92, 17.66], [4.96, 9.92, 19.89], [2.48, 7.44, 20.24], [4.96, 9.92, 22.96], [2.48, 7.44, 23.3], [4.94, 4.95, 25.46], [2.46, 4.95, 25.51], [4.95, 7.43, 25.45], [2.46, 7.36, 27.54], [4.85, 4.92, 28.08], [4.95, 14.87, 7.2], [2.49, 12.39, 7.64], [0.0, 14.87, 9.74], [2.48, 14.87, 9.77], [0.01, 12.39, 9.78], [2.48, 12.4, 12.01], [0.0, 9.92, 12.35], [2.48, 12.4, 15.08], [0.0, 9.92, 15.42], [2.48, 12.4, 17.66], [4.96, 12.4, 17.66], [2.48, 14.88, 17.66], [4.96, 14.88, 19.89], [2.48, 12.4, 20.24], [4.96, 14.88, 22.96], [2.48, 12.4, 23.3], [0.01, 9.95, 25.5], [2.49, 9.88, 25.54], [4.94, 12.4, 25.79], [4.0, 12.4, 29.43], [5.02, 9.59, 28.17], [1.82, 12.65, 53.3], [0.3, 12.64, 51.61], [2.72, 11.15, 51.66], [1.08, 11.15, 50.68], [3.57, 12.64, 50.73], [1.91, 12.64, 49.77], [4.36, 11.15, 49.79], [1.9, 12.64, 47.69], [4.38, 11.15, 47.69], [1.9, 12.64, 45.59], [4.38, 11.15, 45.59], [1.09, 11.15, 44.65], [3.57, 12.64, 44.65], [0.27, 12.64, 43.71], [2.75, 11.15, 43.71], [0.27, 12.64, 41.61], [2.75, 11.16, 41.61], [0.27, 12.64, 39.51], [2.75, 11.15, 39.51], [1.08, 11.15, 38.57], [3.56, 12.64, 38.57], [1.9, 12.64, 37.63], [4.38, 11.15, 37.63], [1.9, 12.64, 35.53], [4.38, 11.15, 35.53], [1.93, 12.64, 33.42], [4.39, 11.17, 33.43], [1.1, 11.15, 32.5], [3.59, 12.64, 32.49], [0.3, 12.64, 31.54], [2.76, 11.14, 31.5], [1.93, 9.73, 29.84], [1.82, 0.75, 53.3], [0.3, 0.74, 51.61], [2.72, 14.13, 51.66], [1.08, 14.13, 50.68], [3.57, 0.74, 50.73], [1.91, 0.74, 49.77], [4.36, 14.13, 49.79], [1.9, 0.74, 47.69], [4.38, 14.13, 47.69], [1.9, 0.74, 45.59], [4.38, 14.13, 45.59], [1.09, 14.13, 44.65], [3.57, 0.74, 44.65], [0.27, 0.74, 43.71], [2.75, 14.13, 43.71], [0.27, 0.74, 41.61], [2.75, 14.13, 41.61], [0.27, 0.74, 39.51], [2.75, 14.13, 39.51], [1.08, 14.13, 38.57], [3.56, 0.74, 38.57], [1.9, 0.74, 37.63], [4.38, 14.13, 37.63], [1.9, 0.74, 35.53], [4.38, 14.13, 35.53], [1.92, 0.73, 33.44], [4.39, 14.11, 33.43], [1.1, 14.12, 32.51], [3.58, 0.75, 32.49], [0.29, 0.75, 31.6], [2.77, 14.13, 31.51], [1.67, 14.83, 29.8], [1.82, 3.72, 53.3], [0.3, 3.72, 51.61], [2.72, 2.23, 51.66], [1.08, 2.23, 50.68], [3.57, 3.71, 50.73], [1.91, 3.71, 49.77], [4.36, 2.23, 49.79], [1.9, 3.71, 47.69], [4.38, 2.23, 47.69], [1.9, 3.72, 45.59], [4.38, 2.23, 45.59], [1.09, 2.23, 44.65], [3.57, 3.72, 44.65], [0.27, 3.72, 43.71], [2.75, 2.23, 43.71], [0.27, 3.72, 41.61], [2.75, 2.23, 41.61], [0.27, 3.72, 39.51], [2.75, 2.23, 39.51], [1.08, 2.23, 38.57], [3.56, 3.72, 38.57], [1.9, 3.71, 37.63], [4.38, 2.23, 37.63], [1.9, 3.71, 35.53], [4.38, 2.23, 35.53], [1.9, 3.72, 33.44], [4.38, 2.22, 33.44], [1.1, 2.22, 32.52], [3.56, 3.7, 32.49], [0.26, 3.68, 31.57], [2.77, 2.21, 31.53], [4.71, 2.35, 29.83], [1.82, 6.7, 53.3], [0.3, 6.69, 51.61], [2.72, 5.2, 51.66], [1.08, 5.2, 50.68], [3.57, 6.69, 50.73], [1.91, 6.69, 49.77], [4.36, 5.2, 49.79], [1.9, 6.69, 47.69], [4.38, 5.2, 47.69], [1.9, 6.69, 45.59], [4.38, 5.2, 45.59], [1.09, 5.2, 44.65], [3.57, 6.69, 44.65], [0.27, 6.69, 43.71], [2.75, 5.2, 43.71], [0.27, 6.69, 41.61], [2.75, 5.21, 41.61], [0.27, 6.69, 39.51], [2.75, 5.2, 39.51], [1.08, 5.2, 38.57], [3.56, 6.69, 38.57], [1.9, 6.69, 37.63], [4.38, 5.2, 37.63], [1.9, 6.69, 35.53], [4.38, 5.2, 35.53], [1.89, 6.68, 33.43], [4.36, 5.2, 33.43], [1.08, 5.19, 32.53], [3.55, 6.69, 32.49], [0.26, 6.7, 31.58], [2.72, 5.2, 31.55], [1.5, 5.07, 29.81], [1.82, 9.67, 53.3], [0.3, 9.67, 51.61], [2.72, 8.18, 51.66], [1.08, 8.18, 50.68], [3.57, 9.66, 50.73], [1.91, 9.66, 49.77], [4.36, 8.18, 49.79], [1.9, 9.66, 47.69], [4.38, 8.18, 47.69], [1.9, 9.67, 45.59], [4.38, 8.18, 45.59], [1.09, 8.18, 44.65], [3.57, 9.67, 44.65], [0.27, 9.67, 43.71], [2.75, 8.18, 43.71], [0.27, 9.67, 41.61], [2.75, 8.18, 41.61], [0.27, 9.67, 39.51], [2.75, 8.18, 39.51], [1.08, 8.18, 38.57], [3.56, 9.67, 38.57], [1.9, 9.66, 37.63], [4.38, 8.18, 37.63], [1.9, 9.66, 35.53], [4.38, 8.18, 35.53], [1.91, 9.68, 33.44], [4.37, 8.17, 33.44], [1.09, 8.18, 32.52], [3.58, 9.67, 32.5], [0.28, 9.67, 31.58], [2.75, 8.21, 31.53], [4.77, 7.82, 29.81]], "largest_force_eV_per_A": 0.025}, "notes_on_the_results": {"warnings": ["The slab of Ba₂ZrS₄ carries a field, by which its levels are put 0.25 eV lower at the interface than in its middle. The values are less sure for that.", "Alone, the slab of AgCoO₂ has states deep in its gap, as a face that isn't fully reconstructed does. Its bare levels, the dipole and the work may therefore be far from a real surface's, and so may the line-up where the crystals hardly bond.", "In r²SCAN's narrower gaps the two crystals' bands overlap, so charge that passes between them may make the offsets too small.", "The joined cell has rearranged, moving an atom of Ba in Ba₂ZrS₄ by 2.3 Å and an atom of Ag in AgCoO₂ by 3.0 Å, and another search could end elsewhere.", "The crystals have begun to react or mix, and the values include that. These atoms have lost at least half of their shortest bonds to their own crystal, and are bonded to the other: 1 Ba of Ba₂ZrS₄ (from S to O).", "Alone, the slab of AgCoO₂ has rearranged, moving an atom of Ag by 1.8 Å, much as in the joined cell. Its bare levels are that slab's, and the work is measured against it."]}, "run_times": ["structure search with the learned potential PET-MAD and D3 (223 atoms): 499 s on 16 vCPUs (AMD EPYC).", "r²SCAN+rVV10 potentials and edges of a bulk crystal in our DFT code, 2 runs (7 to 8 atoms): 4 to 7 s each on 16 vCPUs (AMD EPYC).", "HSE06 band edges of a bulk crystal in our DFT code, 2 runs (7 to 8 atoms): 9 to 10 s each on 16 vCPUs (AMD EPYC).", "r²SCAN+rVV10 relaxation of a slab in our DFT code, 3 runs (63 to 223 atoms): 27 to 1,152 s each on 16 vCPUs (AMD EPYC).", "r²SCAN+rVV10 single point of a slab in our DFT code, 3 runs (63 to 223 atoms): 19 to 486 s each on 16 vCPUs (AMD EPYC, Intel Xeon)."]}